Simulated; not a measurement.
{"formula": "Ra2Ag5CmS6", "space_group": "C2/m", "property": "effective masses", "method": {"name": "r²SCAN without spin–orbit coupling or phonons, as the bare bands' conductivity masses, averaged over each edge's carriers at 300 K", "program": "The DFT code and BoltzTraP2 26.3.1", "known_error": "We have no test on magnets or on f bands, whose masses depend strongly on the functional."}, "notes": ["A carrier's mass is the harmonic mean over directions.", "The distance to the next band is the least at one k-point, among the states within 0.1 eV of the edge.", "The moments are held in their order, which a real crystal may have lost at 300 K. Another order, even of nearly the same energy, can halve or double a heavy mass.", "In reality an actinide's 5f bands are much changed by spin–orbit coupling and by correlation, which are left out, so the figures for any edge that is made of them are only a rough guide.", "The remaining notes are on the crystal's structure and ground state.", "Nearly all the compounds of Cm and Ra from which the hull is built are copies of like elements' compounds, so a missing competing phase is likelier than usual.", "The gap in r²SCAN is typically 20 to 30% too narrow, by our tests.", "r²SCAN can choose the wrong magnetic order, or give one to a crystal that really has none."], "values": {"electron_mass_mₑ": 0.35, "electron_masses_by_direction_mₑ": {"at 9° from [101]": 0.27, "along b": 0.35, "at 4° from [10−1]": 0.5}, "electron_density_of_states_mass_mₑ": 0.34, "effective_density_of_conduction_states_at_300_K_per_cm3": 5e+18, "distance_to_the_next_conduction_band_of_its_spin_eV": 0.46, "hole_mass_mₑ": 1.0, "hole_masses_by_direction_mₑ": {"along b": 0.51, "at 20° from c": 1.7, "at 15° from [101]": 2.4}, "hole_density_of_states_mass_mₑ": 1.1, "effective_density_of_valence_states_at_300_K_per_cm3": 2.9e+19, "distance_to_the_next_valence_band_of_its_spin_eV": 0.25}, "structure": {"cell": {"a": 14.171, "b": 4.281, "c": 11.22, "beta": 94.09}, "sites": [["Ag", "2a", 0, 0, 0], ["Ag", "4i", 0.0223, 0, 0.2528], ["Ag", "4i", 0.3615, 0, 0.0401], ["Ra", "4i", 0.2508, 0, 0.7101], ["Cm", "2d", 0, 0.5, 0.5], ["S", "4i", 0.1259, 0, 0.4517], ["S", "4i", 0.1582, 0, 0.0923], ["S", "4i", 0.4199, 0, 0.2623]], "relaxed_in": "r²SCAN", "starting_structure": "a guess, made by putting other elements into another crystal's structure, with its cell estimated from like compounds, by learned potentials and a fit to DFT's volumes"}, "ground_state": {"method": "r²SCAN", "program": "dft", "energy_above_hull_meV_per_atom": 0, "magnetic_order": "antiferromagnetic"}, "notes_on_the_results": {"notes": ["The magnetic cell is twice as large as the crystal's primitive cell. That folds the bands, so the next band can be the same one, brought from another wavevector."]}, "run_times": {"this_property": ["r²SCAN single point with band energies, 10 runs (28 atoms, 60 k-points, spin-polarised): from 2.6 min (bands at 160 k-points) to 15 min (bands at 145 k-points) on 16 vCPUs, summing to 78 min.", "BoltzTraP2, band interpolation and Boltzmann transport (28 atoms, 12 bands, 701 irreducible k-points): 34 s on 4 vCPUs (AMD EPYC).", "Together these used 21 vCPU-hours."]}}